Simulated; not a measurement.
{"title": "Diffusion of Os through HfB₂, as an interstitial", "series": ["Guests in HfB₂, between the sites", "Os in conducting borides, oxides and phosphides, between the sites"], "method": "Plane-wave PAW DFT in our DFT code, in a neutral periodic cell of the ideal crystal, of fixed size, at 0 K, with no zero-point energy or spin–orbit coupling. The learned potentials PET-MAD-S 1.6 and PET-OMat-S 1.0 proposed starting structures, and give none of the values. r²SCAN relaxed them with quicker settings: a 2×2×2 k-mesh, a smearing of 0.2 eV, coarser grids, larger cores for a host's late metals, and plane waves that fade out around 390 eV. r²SCAN's energies are single points at those structures, on a 5×5×5 mesh (interpolated from a coarser one) with that cutoff at 570 eV and a search for lower electronic and magnetic states, and are extrapolated from a smearing of 0.1 eV to none. PBEsol, RPBE and optB86b-vdW gave single points on the coarse mesh, with spin only where r²SCAN has moments and with those structures stretched to each one's own lattice, and take r²SCAN's correction for the mesh.", "search": "As the barrier was high, each potential led a search of its own. In the one that is kept, the potential found 13 forms and tried 104 paths between them. Over both, r²SCAN made 84 relaxations, screened the saddles that could matter by single points, and made 64 climbing-image elastic bands, from bent starts. No saddle's vibrations were calculated. The search lets the guest push out a host atom that stays near, but adds no other defect to the ideal crystal. This is diffusion through the perfect lattice, while in a real film grain boundaries are often much faster.", "definitions": "The migration barrier is the highest saddle of the lowest path found on which the guest can travel without end, over the defect's lowest form. The highest saddle over the guest's own element is the solution energy plus the barrier. The guest comes from hexagonal close-packed Os. A relaxation volume is by how much the defect would swell the crystal at a fixed shape (which the bulk modulus also assumes), and directions are on the conventional cell's three axes.", "known_errors": "Interstitials' barriers in compounds haven't been checked against measurements. In tests, a final mesh 1.6 times as dense moved 9 barriers by 0.01 eV on average (0.4% of their size, and 0.03 eV at most), and 21 vacancies' formation energies by 0.03 eV on average (1.4% of their size, and 0.13 eV at most). Cells of twice the size moved 14 barriers by 0.09 eV on average (3.0% of their size, and 0.39 eV at most), and 12 vacancies' formation energies by 0.07 eV on average (2.3% of their size, and 0.29 eV at most). VASP in our DFT code's place moved 7 barriers by 0.01 eV on average (0.3% of their size, and 0.02 eV at most), and 4 vacancies' formation energies by 0.01 eV on average (0.3% of their size, and 0.02 eV at most). The search can miss a lower path or form. Of 53 routes that a test searched again, twice as hard and with other potentials, 4 ended with a saddle or a resting form over 0.1 eV lower, and 2 with one that much higher, by up to 23% of the barrier. ", "host": {"name": "HfB₂", "structure": "AlB₂ type", "space_group": "P6/mmm (191)", "r²SCAN lattice constants, Å": [3.137, 3.137, 3.479], "r²SCAN bulk modulus, GPa": 258, "supercell": "192 sites, at least 12.55 Å from their images", "formation energy, eV per atom": {"r²SCAN": -1.07, "PBEsol": -1.08, "RPBE": -0.98, "optB86b-vdW": -1.04}, "r²SCAN mean Bader charges, e": {"Hf": 1.7, "B": -0.85}, "r²SCAN chemical potentials, in eV from the pure elements'": {"Hf-rich": {"Hf": 0.0, "B": -1.6}, "B-rich": {"Hf": -3.21, "B": 0.0}}}, "values": {"migration barrier, eV": {"r²SCAN": 3.62, "PBEsol": 3.34, "RPBE": 3.49, "optB86b-vdW": 3.46}, "solution energy, eV": {"r²SCAN": 10.26, "PBEsol": 10.54, "RPBE": 9.73, "optB86b-vdW": 10.17}, "highest saddle over the guest's own element, eV": {"r²SCAN": 13.88, "PBEsol": 13.89, "RPBE": 13.22, "optB86b-vdW": 13.62}, "directions": "That barrier is for travel within the (0 0 1) plane or any equivalent.", "migration barrier in all three dimensions (an upper bound), eV": {"r²SCAN": 4.26, "PBEsol": 4.06, "RPBE": 4.1, "optB86b-vdW": 4.1}, "with the guest never resting on a host atom's site": {"lowest such form over the lowest of all, eV": {"r²SCAN": 3.04, "PBEsol": 2.98, "RPBE": 2.97, "optB86b-vdW": 3.04}, "migration barrier from that form, eV": {"r²SCAN": 0.58, "PBEsol": 0.37, "RPBE": 0.68, "optB86b-vdW": 0.42}}, "agreement": "r²SCAN, PBEsol, RPBE and optB86b-vdW put the migration barrier from 3.34 to 3.62 eV, a spread of 8% of r²SCAN's value."}, "rates": {"about": "Each is log₁₀ of a rate in s⁻¹, as ν exp(−E/kT) with that functional's energy. ν is 3.1 THz, the frequency in a sine-shaped well of the limiting hop's r²SCAN height, length and mass. That leaves out the entropy and the number of equivalent hops, which can add two or more decades, and an error of 0.1 eV is 0.75 decades at 400 °C.", "one interstitial's passages over the highest saddle": {"100 °C": {"r²SCAN": -36.4, "PBEsol": -32.7, "RPBE": -34.6, "optB86b-vdW": -34.2}, "400 °C": {"r²SCAN": -14.6, "PBEsol": -12.5, "RPBE": -13.6, "optB86b-vdW": -13.4}, "800 °C": {"r²SCAN": -4.5, "PBEsol": -3.2, "RPBE": -3.9, "optB86b-vdW": -3.7}}}, "the lowest form, in r²SCAN": {"form": "The guest is on a site of B, 0.06 Å from its centre. Empty or shared site: B (1.7 Å from the guest). An atom of B (2.0 Å from the guest) lies off the sites, 1.47 Å from an atom of B. An atom of B (2.0 Å from the guest) lies off the sites, 1.47 Å from an atom of B.", "guest's nearest atoms' distances, Å": {"B": [2.02, 2.02, 2.05, 2.05], "Hf": [2.61, 2.61]}, "guest's moment, μB": 0.0, "relaxation volume, Å³": 31.3, "atoms around the guest (x y z from it, Å)": "B -0.74 -1.88 0.00; B 0.74 -1.88 0.00; B -1.77 1.04 0.00; B 1.77 1.04 0.00; Hf 0.00 1.90 1.79; Hf 0.00 1.90 -1.79; Hf -1.70 -0.84 1.85; Hf -1.70 -0.84 -1.85; Hf 1.70 -0.84 -1.85; Hf 1.70 -0.84 1.85; B 1.62 2.79 0.00; B -1.62 2.80 0.00; B -3.24 0.08 0.00; B 3.24 0.08 0.00; B -1.92 -2.81 0.00; B 1.93 -2.81 0.00; B 0.00 0.06 3.50; B 0.00 0.06 -3.50"}, "the highest saddle, in r²SCAN": {"on a hop in which": "the guest moves 0.94 Å", "guest's nearest atoms' distances, Å": {"B": [2.0, 2.11, 2.2, 2.34, 2.53], "Hf": [2.14, 2.26, 2.57]}, "guest's Bader charge, e": -0.88, "guest's Bader volume, Å³": 15.0, "guest's moment, μB": 0.0, "relaxation volume, Å³": 28.5, "atoms around the guest (x y z from it, Å)": "B 0.76 -0.17 1.84; B -0.99 0.84 1.66; Hf -1.44 -1.55 -0.35; B 0.69 -0.12 -2.08; Hf 0.78 2.09 -0.37; B -0.92 0.78 -2.01; B 0.62 -1.93 1.51; Hf 2.33 -1.06 -0.28; B 2.23 0.79 1.55; B 0.62 -1.96 -2.03; Hf -2.46 1.64 -0.25; B -2.54 -0.16 1.52; B 2.24 0.81 -2.07; B -0.94 2.63 1.53; B -2.56 -0.17 -2.06; B -0.97 -2.90 1.54; B -0.93 2.63 -2.04"}, "path": {"about": "Energies here are r²SCAN's with the quicker settings, over form A, which is the lowest with the final ones. These hops can be repeated without end, and each round advances the guest by 1.57 Å along [1 1 0] on average.", "forms": {"A": {"energy, eV": 0.0, "form": "The guest is on a site of B, 0.06 Å from its centre. Empty or shared site: B (1.7 Å from the guest). An atom of B (2.0 Å from the guest) lies off the sites, 1.47 Å from an atom of B. An atom of B (2.0 Å from the guest) lies off the sites, 1.47 Å from an atom of B."}, "B": {"energy, eV": 3.39, "form": "The guest lies off the sites, 1.41 Å from the nearest."}, "C": {"energy, eV": 3.59, "form": "The guest lies off the sites, 1.32 Å from the nearest. Empty or shared site: Hf (1.3 Å from the guest). An atom of Hf lies off the sites, 2.14 Å from the guest."}}, "hops": [{"from": "B", "to": "C", "in which": "the guest moves 0.94 Å", "top, eV": 3.75}, {"from": "C", "to": "B", "in which": "the guest moves 0.94 Å", "top, eV": 3.75}]}, "run_times": ["r²SCAN relaxation of the perfect supercell, in our DFT code (192 atoms): 156 s on 16 vCPUs (AMD EPYC).", "r²SCAN single points at the full cutoff, on the fine mesh with a search for lower electronic states, and on the coarse mesh, in our DFT code, 6 runs (192 to 193 atoms): 55 to 61 s each on one H100.", "single points in PBEsol, RPBE, optB86b-vdW, in our DFT code, 2 runs (192 to 193 atoms): 18 to 46 s each on one H100.", "relaxations of a reference crystal or molecule in each functional, in our DFT code, 8 runs (2 to 36 atoms): 12 to 83 s each on 8 vCPUs (AMD EPYC, AMD EPYC 9755).", "a search for forms and paths with the learned potential PET-OMat-S 1.0, which only proposes structures (193 atoms): 3,267 s on 8 vCPUs (AMD EPYC).", "a stretch of the search for the lowest path, which is many r²SCAN relaxations and elastic bands, in our DFT code, 2 runs (193 atoms): 1,298 to 2,149 s each on one H100.", "a search for forms and paths with the learned potential PET-MAD-S 1.6, which only proposes structures (193 atoms): 11,150 s on 8 vCPUs (AMD EPYC)."]}